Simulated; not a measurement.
{"formula": "Ba2AuF6", "space_group": "Cmce", "property": "magnetic ground state among collinear orders", "method": {"name": "r²SCAN", "program": "dft", "known_error": "On insulators without a U in our tests, it told rightly whether a magnet has a net moment or is an antiferromagnet in 124 of 135, missed measured ordered moments by 0.4 μB on average, and gave an order to 9 of 22 that really have none. Its competing phases and elements may have used any of our builds. Put on one zero, their energies agreed within 0.13 meV per atom in nine of ten, but about one magnetic run in fifty ended in another state."}, "notes": ["The moments are spins alone, and a site's is that within a sphere whose radius is about 0.4 of its atom's shortest bond.", "A label such as F1 counts that element's sites, in the structure's order.", "The values with spin–orbit coupling rest on a further run, with no atom moved and the spins started along c. All the others leave it out."], "caution": "Some of these results are doubtful; see the notes after them.", "structure": {"cell": {"a": 15.114, "b": 6.602, "c": 6.112}, "sites": [["Ba", "8d", 0.3403, 0, 0], ["Au", "4a", 0, 0, 0], ["F", "8d", 0.137, 0, 0], ["F", "8e", 0.25, 0.2484, 0.25], ["F", "8f", 0, 0.1891, 0.5869]], "relaxed_in": "r²SCAN", "starting_structure": "a guess, made by putting other elements into another crystal's structure, and relaxing or resizing it with learned potentials"}, "values": {"magnetic_order": "ferromagnetic", "kind_of_order_is_decided_in_this_method": false, "net_moment_μB_per_formula_unit": 1.0, "magnetisation_T": 0.076, "site_moments_μB": {"Au": 0.56, "F1": 0.09, "F3": 0.1}, "with_spin_orbit": {"sizes_of_spin_moments_μB": {"Au": 0.56}, "net_spin_moment_μB_per_formula_unit": 0.98}, "without_it_on_the_same_k_points": {"sizes_of_spin_moments_μB": {"Au": 0.56}, "net_spin_moment_μB_per_formula_unit": 1.0}, "list_of_orders": [{"order": "spins opposed in none of the Au–Au pairs at 4.50 Å, none at 6.11 Å and all at 8.15 Å", "energy_meV_per_magnetic_atom": -0.2}, {"order": "parallel spins", "energy_meV_per_magnetic_atom": 0}, {"order": "spins opposed in half of the Au–Au pairs at 4.50 Å, none at 6.11 Å and half at 8.15 Å", "energy_meV_per_magnetic_atom": 0.3}, {"order": "spins opposed in half of the Au–Au pairs at 4.50 Å, all at 6.11 Å and half at 8.15 Å", "energy_meV_per_magnetic_atom": 0.6}, {"order": "spins opposed in all of the Au–Au pairs at 4.50 Å, none at 6.11 Å and none at 8.15 Å", "energy_meV_per_magnetic_atom": 3.7}]}, "ground_state": {"method": "r²SCAN", "program": "dft", "energy_above_hull_meV_per_atom": 79}, "notes_on_the_results": {"notes": ["By their coarse meshes of k-points, the list's energies can be several meV off.", "The magnetic order is undecided, since the lowest states are too close to rank with confidence. One of them has opposed spins and no net moment, and the values are for another.", "No state is clearly lower than this one, of those found from eight collinear starts. The list's distances and energies, per Au, are from rougher runs with fewer k-points, on the structure relaxed from parallel spins. With the full k-points, and relaxed only where that promised a gain, the best other state lies 0.2 meV per Au lower. That is so slight that parallel spins are shown by convention. In the rougher runs, an opposed order at +0.3 meV per Au has a gap in r²SCAN that is 0.16 eV wider than parallel spins'. The list leaves out further states, from +3.9 up.", "Without a U, the gap in r²SCAN of a compound with moments on an open d shell can be several times too narrow."]}}